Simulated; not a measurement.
{"series": "Adsorption of the compounds MCl3 on hydroxylated α-Al₂O₃(0001), with 15.3 bridging OH per nm², beyond DFT", "what_changes": "the central atom M", "about": "These values are gathered from the members' own records, and the series may have further members that aren't given here. A pair of members is compared in the methods that have both. The methods disagree on it if two put it in opposite orders, each by more than any stated margin, and it's otherwise too close to tell if one is within that margin. Signs are counted likewise. A percentage is null where the mean size is within the margin. Agreement between methods doesn't show that they're right.", "quantities": [{"quantity": "adsorption energy, in eV", "methods_and_checks": ["Plane-wave PAW DFT, with one adsorbate in a periodic slab's cell. A learned potential proposed the poses, r²SCAN+rVV10 relaxed the best, and the other functionals took its lowest structure, which they relaxed again on metals and left as it was elsewhere, so another form may be lower in them. Each value is for the lowest structure found in which the adsorbate stays whole, counted from the clean slab and the free adsorbate, and is negative for binding. A member that reacted in every start, or in effect in its lowest structure, is missing. Reactions weren't searched for and no barrier was calculated, so a member with no remark on a lower product may be only metastable too. Members can also differ in their cell, as each one's coverage shows, and unlike surfaces in their slab's thickness and in how fully they're ended. The methods beyond DFT are single points on r²SCAN+rVV10's structures. The RPA takes the whole slab and PBEsol's orbitals, and rSE adds renormalised single excitations. A CCSD(T)-corrected value is RPA+rSE's on the slab, or failing that r²SCAN+rVV10's, plus CCSD(T)'s difference from it on a capped cluster."], "members": [{"member": "BCl3", "note": "0.7 per nm²; B bonded to the surface's O at 1.47 Å, hydrogen-bonded, with 1 Al–O bond of the slab opened; in r²SCAN+rVV10 its class is unchecked against measurements; in RPA+rSE its class is unchecked against measurements", "RPA+rSE": -1.35, "RPA": -1.22, "r²SCAN+rVV10": -1.49, "rev-vdW-DF2": -1.41, "RPBE-D3": -1.31, "HSE06-D3": -1.65, "ωB97M-V": -1.53}, {"member": "AlCl3", "note": "0.7 per nm²; Al bonded to the surface's O at 2.01 Å, hydrogen-bonded; counted from the monomer, though its vapour can be largely dimers; in r²SCAN+rVV10 its class is unchecked against measurements; in RPA+rSE its class is unchecked against measurements", "RPA+rSE": -2.76, "RPA": -2.56, "r²SCAN+rVV10": -2.99, "rev-vdW-DF2": -2.7, "RPBE-D3": -2.48, "HSE06-D3": -3.2, "ωB97M-V": -2.98}], "agreement": {"margin": 0.05, "all methods": {"on_each_member's_sign": {"agree": 2, "disagree": 0}, "on_each_pair's_order": {"agree": 1, "disagree": 0}}, "RPA against RPA+rSE": {"on_each_member's_sign": {"agree": 2, "disagree": 0}, "on_each_pair's_order": {"agree": 1, "disagree": 0}, "mean_difference": 0.165, "mean_absolute_difference_as_percent_of_the_mean_size": 8.0, "mean_absolute_difference_in_changes_between_members_as_percent_of_their_mean_size": 5.0}, "r²SCAN+rVV10 against RPA+rSE": {"on_each_member's_sign": {"agree": 2, "disagree": 0}, "on_each_pair's_order": {"agree": 1, "disagree": 0}, "mean_difference": -0.185, "mean_absolute_difference_as_percent_of_the_mean_size": 9.0, "mean_absolute_difference_in_changes_between_members_as_percent_of_their_mean_size": 6.4}, "rev-vdW-DF2 against RPA+rSE": {"on_each_member's_sign": {"agree": 2, "disagree": 0}, "on_each_pair's_order": {"agree": 1, "disagree": 0}, "mean_difference": 0.0, "mean_absolute_difference_as_percent_of_the_mean_size": 2.9, "mean_absolute_difference_in_changes_between_members_as_percent_of_their_mean_size": 8.5}, "RPBE-D3 against RPA+rSE": {"on_each_member's_sign": {"agree": 2, "disagree": 0}, "on_each_pair's_order": {"agree": 1, "disagree": 0}, "mean_difference": 0.16, "mean_absolute_difference_as_percent_of_the_mean_size": 7.8, "mean_absolute_difference_in_changes_between_members_as_percent_of_their_mean_size": 17.0}, "HSE06-D3 against RPA+rSE": {"on_each_member's_sign": {"agree": 2, "disagree": 0}, "on_each_pair's_order": {"agree": 1, "disagree": 0}, "mean_difference": -0.37, "mean_absolute_difference_as_percent_of_the_mean_size": 18.0, "mean_absolute_difference_in_changes_between_members_as_percent_of_their_mean_size": 9.9}, "ωB97M-V against RPA+rSE": {"on_each_member's_sign": {"agree": 2, "disagree": 0}, "on_each_pair's_order": {"agree": 1, "disagree": 0}, "mean_difference": -0.2, "mean_absolute_difference_as_percent_of_the_mean_size": 9.7, "mean_absolute_difference_in_changes_between_members_as_percent_of_their_mean_size": 2.8}}}]}